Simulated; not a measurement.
{"material": "P6₃/mmc Be(0001) on Pnma CaSnO₃(001)", "family": "metals on semiconductors and insulators", "design": {"substrate": "CaSnO3", "film": "Be", "fit": 1}, "method": "One abrupt interface between two stoichiometric slabs in vacuum, at 0 K, with the film strained to the substrate. Indices are on the axes of each space group's standard setting. Each crystal was relaxed beforehand in r²SCAN+rVV10 in VASP. The learned potential PET-MAD ranked its faces and endings, and with D3 chose the arrangement, and but for magnetic metals and some other magnets set the film's thinning and inner displacements and each slab's far face, which DFT holds as they are. r²SCAN+rVV10 in our DFT code (PAW, 480 eV, dipole correction) relaxed up to 6 Å on each side of the interface, and the same atoms of each slab alone, for up to three pairs of endings. The values are those of the pair with the highest work of separation less the cost of its two cuts, which is the potential's less what the bare slabs gain in DFT. Band edges are those of the unstrained bulk crystals in HSE06, plus any spin–orbit shift from r²SCAN in VASP, lined up by the atoms' potentials in each slab's middle, and followed to the interface along any field there.", "check_against_measurements": {"summary": "The barriers were compared with published measurements on 249 pairs, whatever face was measured and with a pair's two barriers related by its measured gap, and were 0.45 eV off for electrons and 0.53 for holes (root mean square), with the largest misses on wide gaps. Their differences between two substrates under one metal beat predicting none, though for electrons only narrowly without the gaps of over 5 eV, but those between two metals on one substrate didn't: they were 0.44 eV off against 0.38, though 70% of those measured at 0.2 eV or more had the right sign. The works were compared with those of 62 pairs, mostly from liquid drops on ceramics or glass and then raised by 28% (the median by which the solid metals' calculated surface energies exceed their liquids' measured surface tensions), and were 0.76 J/m² too high on average, most of all on nitrides, SiC and diamond, and their differences were worse than predicting none (1.04 against 0.54 J/m²). The dipole is unchecked. Where two metals' barriers were calculated to differ by 0.65 eV or more, the measured difference was typically a third of that, so a ranking of metals is the calculation's, and may not hold in real contacts. The 25 electron barriers that were calculated at 0.6 eV or less, with 1.5 eV or more for holes, were 0.5 eV too low on average. About a fifth of the library was added after this comparison: most of its magnets, ordered alloys and semimetals, every crystal of over 24 atoms, and those with Pr, Nd or a noble gas. Eleven electron barriers with those metals, seven of them Cr's, were then 0.77 eV off, or 0.43 without Cr on BN, which was 2.2 eV too low. Three more were stopped unfinished.", "properties": {"electron barrier": {"bar": "missed, with an error in a change of substrate of 0.63 eV, against a bar of 0.40 and 1.31 for predicting no change", "least_change_taken_as_resolved": "0.65 eV"}, "hole barrier": {"bar": "missed, with an error in a change of substrate of 0.80 eV, against a bar of 0.40 and 1.71 for predicting no change", "least_change_taken_as_resolved": "0.8 eV"}}, "failed": {"a barrier's change between two metals on one substrate": "an error of 0.44 eV, against a bar of 0.40 and 0.38 for predicting no change", "work of separation": "an error in a change of 1.04 J/m², against a bar of 0.45 and 0.54 for predicting no change"}}, "known_limit": "Against measurements of liquid metals on crystals with a gap, this method's works of separation did worse than predicting no change. They are those of ideal, clean faces, and can be many times the measured ones, above all on diamond, SiC and nitrides.", "warnings": ["Nothing tests how far the two crystals would react in time, or whether this interface could be grown. Other faces, endings or oxygen contents can give very different values."], "caution": "Some of these results are doubtful; see the notes after them.", "substrate": {"formula": "CaSnO3", "space_group": "Pnma", "lattice_lengths_A": [5.683, 7.885, 5.51], "face": "(001)", "cells_in_the_ending": 1, "outer_planes_before_relaxing": "O₂, O at 0.5 Å, Ca₂Sn₂ at 1.1 Å, O at 1.7 Å", "on_the_relaxed_bare_face": "each element's outermost atom lies at a depth of 0.0 Å for O, 0.5 Å for Ca and 0.9 Å for Sn", "hse06_gap_eV": 4.21, "r2scan_rvv10_gap_without_spin_orbit_coupling_eV": 3.25, "spin_orbit_coupling_included": true, "bare_ionisation_energy_eV": 7.59, "bare_electron_affinity_eV": 3.38}, "film": {"formula": "Be", "space_group": "P6_3/mmc", "lattice_lengths_A": [2.261, 2.261, 3.574], "face": "(0001)", "cells_in_the_ending": 1, "outer_planes_before_relaxing": "Be, Be at 1.8 Å", "note": "The lattice lengths are the unstrained crystal's, and the bare levels the strained film's.", "bare_work_function_eV": 5.45}, "fit": "20 cells of Be(0001) on 2 of CaSnO₃(001), with [10-10] along [010], in 89.6 Å² and 260 atoms; the film is strained by +0.7% and +0.5% in the plane and +0.1% along its normal", "values": {"electron_barrier_eV": 0.16, "hole_barrier_eV": 4.05, "work_of_separation_J_per_m2": 2.66, "shortest_distance_across_A": 1.55, "interface_dipole_eV": 1.91}, "standard_errors": {"electron_barrier_eV": 0.2, "hole_barrier_eV": 0.2, "interface_dipole_eV": 0.2}, "definitions": {"electron_barrier_eV": "The substrate's conduction edge less the Fermi level.", "hole_barrier_eV": "The Fermi level less the substrate's valence edge.", "work_of_separation_J_per_m2": "The energy to part the interface into two relaxed slabs, with the film still strained.", "shortest_distance_across_A": "The shortest distance between an atom of the substrate and one of the film.", "interface_dipole_eV": "How far joining raises the film's levels against the substrate's, from where a common vacuum level puts them.", "standard_errors": "Rough allowances for tied endings, a field in a slab, charge in r²SCAN's bands or a semimetal's gap on the k-mesh. They aren't statistical, and leave out the method's own error."}, "search": ["the learned potential PET-MAD, with D3's dispersion, relaxed 32 placings, and has a work of separation of 2.78 J/m² for this one", "CaSnO₃ ends, before relaxing and in one cell of its face, in O₂, O at 0.5 Å, Ca₂Sn₂ at 1.1 Å, O at 1.7 Å", "Be ends, before relaxing and in one cell of its face, in Be, Be at 1.8 Å"], "other_endings": [], "bonding": "shortest distance across 1.55 Å (Be–O, the film's atom first); contacts within 1.17 times their covalent radii and 0.7 Å of both atoms' shortest: Be–O 20.1 per nm² at 1.55–1.66 Å", "structure": {"cell_A": [[0.0, 7.885, 0.0], [-11.366, 0.0, 0.0], [0.0, 0.0, 43.2]], "symbols": "O O O Ca Sn Sn Ca O O O O O O Ca Sn Sn Ca O O O O O O Ca Sn Sn Ca O O O O O O Ca Sn Sn Ca O O O O O O Ca Sn Sn Ca O O O O O O Ca Sn Sn Ca O O O O O O Ca Sn Sn Ca O O O O O O Ca Sn Sn Ca O O O O O O Ca Sn Sn Ca O O O O O O Ca Sn Sn Ca O O O O O O Ca Sn Sn Ca O O O O O O Ca Sn Sn Ca O O O O O O Ca Sn Sn Ca O O O O O O Ca Sn Sn Ca O O O Be Be Be Be Be Be Be Be Be Be Be Be Be Be Be Be Be Be Be Be Be Be Be Be Be Be Be Be Be Be Be Be Be Be Be Be Be Be Be Be Be Be Be Be Be Be Be Be Be Be Be Be Be Be Be Be Be Be Be Be Be Be Be Be Be Be Be Be Be Be Be Be Be Be Be Be Be Be Be Be Be Be Be Be Be Be Be Be Be Be Be Be Be Be Be Be Be Be Be Be Be Be Be Be Be Be Be Be Be Be Be Be Be Be Be Be Be Be Be Be", "substrate_atoms": 140, "positions_from_the_learned_potential_A": [[-3.83, 3.87, 6.99], [-3.83, 0.08, 6.99], [-6.02, 5.91, 7.2], [-2.75, 1.97, 7.74], [-5.54, 7.81, 7.93], [-5.54, 4.02, 7.93], [-2.71, 5.92, 7.47], [-0.37, 1.97, 8.0], [-1.68, 4.3, 8.92], [-1.68, 7.53, 8.92], [-4.67, 4.28, 9.73], [-4.67, 7.54, 9.73], [-3.12, 1.97, 10.01], [-0.35, 5.91, 10.62], [-2.85, 7.88, 10.6], [-2.85, 3.94, 10.6], [-5.42, 1.97, 10.7], [-2.63, 5.91, 11.18], [-1.18, 3.5, 11.73], [-1.18, 0.44, 11.73], [-3.98, 3.52, 12.3], [-3.98, 0.43, 12.3], [-5.47, 5.91, 12.81], [-2.54, 1.97, 13.31], [-5.68, 0.0, 13.38], [-5.68, 3.94, 13.38], [-3.15, 5.91, 13.46], [-0.22, 1.97, 13.95], [-1.7, 4.37, 14.47], [-1.7, 7.46, 14.47], [-4.54, 4.37, 15.05], [-4.54, 7.46, 15.05], [-3.06, 1.97, 15.57], [-0.31, 5.91, 16.06], [-2.84, 0.0, 16.14], [-2.84, 3.94, 16.14], [-5.38, 1.97, 16.22], [-2.62, 5.91, 16.71], [-1.14, 3.52, 17.23], [-1.14, 0.43, 17.23], [-3.98, 3.52, 17.81], [-3.98, 0.43, 17.81], [-5.47, 5.91, 18.32], [-2.54, 1.97, 18.82], [-5.68, 0.0, 18.89], [-5.68, 3.94, 18.89], [-3.15, 5.91, 18.97], [-0.22, 1.97, 19.46], [-1.7, 4.37, 19.98], [-1.7, 7.46, 19.98], [-4.56, 4.37, 20.59], [-4.57, 7.49, 20.62], [-3.08, 1.98, 21.11], [-0.28, 5.91, 21.6], [-2.84, 7.88, 21.63], [-2.85, 3.95, 21.6], [-5.42, 1.94, 21.69], [-2.59, 5.92, 22.22], [-1.2, 3.53, 22.83], [-1.18, 0.46, 22.81], [-3.97, 3.62, 23.32], [-3.97, 0.44, 23.34], [-5.4, 5.95, 23.9], [-2.58, 2.03, 24.16], [-5.6, 0.02, 24.52], [-5.68, 3.96, 24.48], [-3.04, 5.68, 24.41], [-1.72, 1.6, 26.24], [-2.94, 3.77, 26.06], [-2.83, 7.21, 26.14], [-9.51, 3.87, 6.99], [-9.51, 0.08, 6.99], [-0.34, 5.91, 7.2], [-8.43, 1.97, 7.74], [-11.22, 7.81, 7.93], [-11.22, 4.02, 7.93], [-8.4, 5.92, 7.47], [-6.05, 1.97, 8.0], [-7.37, 4.3, 8.92], [-7.36, 7.53, 8.92], [-10.36, 4.28, 9.73], [-10.36, 7.54, 9.73], [-8.8, 1.97, 10.01], [-6.03, 5.91, 10.62], [-8.54, 7.88, 10.6], [-8.54, 3.94, 10.6], [-11.1, 1.97, 10.7], [-8.31, 5.91, 11.18], [-6.86, 3.5, 11.73], [-6.86, 0.44, 11.73], [-9.67, 3.52, 12.3], [-9.67, 0.43, 12.3], [-11.15, 5.91, 12.81], [-8.22, 1.97, 13.31], [0.0, 0.0, 13.38], [0.0, 3.94, 13.38], [-8.83, 5.91, 13.46], [-5.9, 1.97, 13.95], [-7.38, 4.37, 14.47], [-7.38, 7.46, 14.47], [-10.22, 4.37, 15.05], [-10.22, 7.46, 15.05], [-8.74, 1.97, 15.57], [-5.99, 5.91, 16.06], [-8.52, 0.0, 16.14], [-8.52, 3.94, 16.14], [-11.06, 1.97, 16.22], [-8.31, 5.91, 16.71], [-6.82, 3.52, 17.23], [-6.82, 0.43, 17.23], [-9.67, 3.52, 17.81], [-9.67, 0.43, 17.81], [-11.15, 5.91, 18.32], [-8.22, 1.97, 18.82], [0.0, 0.0, 18.89], [0.0, 3.94, 18.89], [-8.83, 5.91, 18.97], [-5.9, 1.97, 19.46], [-7.38, 4.37, 19.98], [-7.38, 7.46, 19.98], [-10.26, 4.34, 20.62], [-10.25, 7.46, 20.6], [-8.77, 1.96, 21.11], [-5.96, 5.91, 21.59], [-8.53, 7.87, 21.62], [-8.52, 3.94, 21.64], [-11.11, 1.99, 21.69], [-8.28, 5.9, 22.23], [-6.86, 3.48, 22.78], [-6.89, 0.42, 22.85], [-9.63, 3.5, 23.37], [-9.63, 0.32, 23.36], [-11.09, 5.87, 23.91], [-8.25, 1.92, 24.21], [-11.36, 7.86, 24.5], [-11.29, 3.9, 24.52], [-8.73, 6.13, 24.43], [-7.36, 2.4, 26.36], [-8.56, 4.61, 26.2], [-8.64, 0.28, 26.16], [-10.82, 0.4, 36.21], [-10.82, 6.97, 34.38], [-10.82, 0.4, 32.6], [-10.82, 6.98, 30.83], [-10.81, 0.42, 28.98], [-10.91, 6.92, 27.27], [-0.59, 2.37, 36.21], [-0.59, 1.06, 34.38], [-0.59, 2.37, 32.6], [-0.58, 1.04, 30.82], [-0.58, 2.37, 29.03], [-0.56, 1.08, 27.22], [-10.82, 4.34, 36.21], [-10.82, 3.03, 34.38], [-10.82, 4.34, 32.6], [-10.81, 3.03, 30.81], [-10.78, 4.36, 29.03], [-10.79, 3.06, 27.26], [-0.59, 6.31, 36.21], [-0.59, 5.0, 34.38], [-0.59, 6.31, 32.6], [-0.59, 4.98, 30.83], [-0.6, 6.29, 29.08], [-0.5, 5.0, 27.29], [-1.73, 0.4, 36.21], [-1.73, 6.97, 34.38], [-1.73, 0.4, 32.6], [-1.73, 6.95, 30.82], [-1.72, 0.36, 29.04], [-1.72, 6.73, 27.23], [-2.86, 2.37, 36.21], [-2.86, 1.06, 34.38], [-2.86, 2.37, 32.6], [-2.86, 1.04, 30.79], [-2.87, 2.37, 29.03], [-2.87, 0.75, 26.9], [-1.73, 4.34, 36.21], [-1.73, 3.03, 34.38], [-1.73, 4.34, 32.6], [-1.72, 3.01, 30.8], [-1.71, 4.29, 29.02], [-1.71, 3.06, 26.81], [-2.86, 6.31, 36.21], [-2.86, 5.0, 34.38], [-2.86, 6.31, 32.6], [-2.87, 4.97, 30.81], [-2.88, 6.27, 29.06], [-2.9, 4.83, 27.28], [-4.0, 0.4, 36.21], [-4.0, 6.97, 34.38], [-4.0, 0.4, 32.6], [-4.0, 6.96, 30.82], [-3.96, 0.38, 28.99], [-4.03, 6.86, 27.23], [-5.14, 2.37, 36.21], [-5.14, 1.06, 34.38], [-5.14, 2.37, 32.6], [-5.13, 1.05, 30.8], [-5.15, 2.38, 29.02], [-5.05, 1.08, 27.23], [-4.0, 4.34, 36.21], [-4.0, 3.03, 34.38], [-4.0, 4.34, 32.6], [-4.01, 3.01, 30.82], [-4.03, 4.3, 29.02], [-4.07, 3.06, 27.09], [-5.14, 6.31, 36.21], [-5.14, 5.0, 34.38], [-5.14, 6.31, 32.6], [-5.14, 5.0, 30.82], [-5.14, 6.33, 29.07], [-5.22, 5.06, 27.3], [-6.27, 0.4, 36.21], [-6.27, 6.97, 34.38], [-6.27, 0.4, 32.6], [-6.27, 6.99, 30.82], [-6.3, 0.45, 28.93], [-6.19, 6.94, 27.25], [-7.41, 2.37, 36.21], [-7.41, 1.06, 34.38], [-7.41, 2.37, 32.6], [-7.4, 1.08, 30.82], [-7.41, 2.41, 29.1], [-7.42, 0.96, 26.94], [-6.27, 4.34, 36.21], [-6.27, 3.03, 34.38], [-6.27, 4.34, 32.6], [-6.27, 3.04, 30.83], [-6.33, 4.35, 29.0], [-6.16, 3.08, 27.17], [-7.41, 6.31, 36.21], [-7.41, 5.0, 34.38], [-7.41, 6.31, 32.6], [-7.4, 5.03, 30.82], [-7.42, 6.37, 29.01], [-7.38, 5.16, 27.18], [-8.55, 0.4, 36.21], [-8.55, 6.97, 34.38], [-8.55, 0.4, 32.6], [-8.55, 7.0, 30.82], [-8.55, 0.47, 29.11], [-8.6, 7.05, 27.31], [-9.68, 2.37, 36.21], [-9.68, 1.06, 34.38], [-9.68, 2.37, 32.6], [-9.69, 1.08, 30.83], [-9.62, 2.4, 28.98], [-9.77, 1.08, 27.11], [-8.55, 4.34, 36.21], [-8.55, 3.03, 34.38], [-8.55, 4.34, 32.6], [-8.54, 3.05, 30.82], [-8.55, 4.37, 29.1], [-8.58, 3.19, 26.95], [-9.68, 6.31, 36.21], [-9.68, 5.0, 34.38], [-9.68, 6.31, 32.6], [-9.69, 5.02, 30.83], [-9.68, 6.35, 29.02], [-9.74, 5.11, 27.22]], "relaxed_positions_A": [[-3.83, 3.87, 6.99], [-3.83, 0.08, 6.99], [-6.02, 5.91, 7.2], [-2.75, 1.97, 7.74], [-5.54, 7.81, 7.93], [-5.54, 4.02, 7.93], [-2.71, 5.92, 7.47], [-0.37, 1.97, 8.0], [-1.68, 4.3, 8.92], [-1.68, 7.53, 8.92], [-4.67, 4.28, 9.73], [-4.67, 7.54, 9.73], [-3.12, 1.97, 10.01], [-0.35, 5.91, 10.62], [-2.85, 7.88, 10.6], [-2.85, 3.94, 10.6], [-5.42, 1.97, 10.7], [-2.63, 5.91, 11.18], [-1.18, 3.5, 11.73], [-1.18, 0.44, 11.73], [-3.98, 3.52, 12.3], [-3.98, 0.43, 12.3], [-5.47, 5.91, 12.81], [-2.54, 1.97, 13.31], [-5.68, 0.0, 13.38], [-5.68, 3.94, 13.38], [-3.15, 5.91, 13.46], [-0.22, 1.97, 13.95], [-1.7, 4.37, 14.47], [-1.7, 7.46, 14.47], [-4.54, 4.37, 15.05], [-4.54, 7.46, 15.05], [-3.06, 1.97, 15.57], [-0.31, 5.91, 16.06], [-2.84, 0.0, 16.14], [-2.84, 3.94, 16.14], [-5.38, 1.97, 16.22], [-2.62, 5.91, 16.71], [-1.14, 3.52, 17.23], [-1.14, 0.43, 17.23], [-3.98, 3.52, 17.81], [-3.98, 0.43, 17.81], [-5.47, 5.91, 18.32], [-2.54, 1.97, 18.82], [-5.68, 0.0, 18.89], [-5.68, 3.94, 18.89], [-3.15, 5.91, 18.97], [-0.22, 1.97, 19.46], [-1.7, 4.37, 19.98], [-1.7, 7.46, 19.98], [-4.55, 4.39, 20.55], [-4.56, 7.47, 20.58], [-3.1, 1.97, 21.08], [-0.29, 5.9, 21.62], [-2.84, 7.88, 21.64], [-2.85, 3.94, 21.6], [-5.41, 1.94, 21.72], [-2.61, 5.92, 22.21], [-1.19, 3.53, 22.74], [-1.17, 0.43, 22.75], [-3.96, 3.6, 23.32], [-3.95, 0.43, 23.35], [-5.36, 5.95, 23.88], [-2.56, 2.03, 24.18], [-5.63, 0.03, 24.52], [-5.7, 3.94, 24.47], [-3.07, 5.7, 24.41], [-1.74, 1.62, 26.3], [-2.93, 3.8, 26.07], [-2.79, 7.18, 26.19], [-9.51, 3.87, 6.99], [-9.51, 0.08, 6.99], [-0.34, 5.91, 7.2], [-8.43, 1.97, 7.74], [-11.22, 7.81, 7.93], [-11.22, 4.02, 7.93], [-8.4, 5.92, 7.47], [-6.05, 1.97, 8.0], [-7.37, 4.3, 8.92], [-7.36, 7.53, 8.92], [-10.36, 4.28, 9.73], [-10.36, 7.54, 9.73], [-8.8, 1.97, 10.01], [-6.03, 5.91, 10.62], [-8.54, 7.88, 10.6], [-8.54, 3.94, 10.6], [-11.1, 1.97, 10.7], [-8.31, 5.91, 11.18], [-6.86, 3.5, 11.73], [-6.86, 0.44, 11.73], [-9.67, 3.52, 12.3], [-9.67, 0.43, 12.3], [-11.15, 5.91, 12.81], [-8.22, 1.97, 13.31], [0.0, 0.0, 13.38], [0.0, 3.94, 13.38], [-8.83, 5.91, 13.46], [-5.9, 1.97, 13.95], [-7.38, 4.37, 14.47], [-7.38, 7.46, 14.47], [-10.22, 4.37, 15.05], [-10.22, 7.46, 15.05], [-8.74, 1.97, 15.57], [-5.99, 5.91, 16.06], [-8.52, 0.0, 16.14], [-8.52, 3.94, 16.14], [-11.06, 1.97, 16.22], [-8.31, 5.91, 16.71], [-6.82, 3.52, 17.23], [-6.82, 0.43, 17.23], [-9.67, 3.52, 17.81], [-9.67, 0.43, 17.81], [-11.15, 5.91, 18.32], [-8.22, 1.97, 18.82], [0.0, 0.0, 18.89], [0.0, 3.94, 18.89], [-8.83, 5.91, 18.97], [-5.9, 1.97, 19.46], [-7.38, 4.37, 19.98], [-7.38, 7.46, 19.98], [-10.24, 4.36, 20.59], [-10.24, 7.44, 20.57], [-8.8, 1.96, 21.07], [-5.98, 5.91, 21.61], [-8.53, 7.88, 21.62], [-8.53, 3.93, 21.64], [-11.1, 1.98, 21.71], [-8.3, 5.9, 22.22], [-6.84, 3.5, 22.71], [-6.88, 0.41, 22.76], [-9.6, 3.5, 23.37], [-9.62, 0.32, 23.37], [-11.06, 5.85, 23.9], [-8.23, 1.9, 24.25], [-11.37, 7.86, 24.5], [-11.3, 3.87, 24.5], [-8.75, 6.11, 24.42], [-7.37, 2.42, 26.42], [-8.54, 4.64, 26.23], [-8.62, 0.3, 26.2], [-10.81, 0.41, 36.32], [-10.81, 6.98, 34.49], [-10.81, 0.41, 32.7], [-10.81, 6.99, 30.9], [-10.77, 0.43, 29.04], [-10.92, 6.93, 27.33], [-0.58, 2.38, 36.32], [-0.58, 1.07, 34.49], [-0.58, 2.38, 32.7], [-0.57, 1.05, 30.91], [-0.56, 2.36, 29.1], [-0.57, 1.11, 27.26], [-10.81, 4.35, 36.32], [-10.81, 3.04, 34.49], [-10.81, 4.35, 32.7], [-10.8, 3.04, 30.91], [-10.75, 4.34, 29.11], [-10.77, 3.06, 27.38], [-0.58, 6.32, 36.32], [-0.58, 5.01, 34.49], [-0.58, 6.33, 32.7], [-0.57, 4.99, 30.92], [-0.58, 6.28, 29.14], [-0.49, 5.0, 27.36], [-1.71, 0.41, 36.32], [-1.72, 6.98, 34.49], [-1.71, 0.41, 32.7], [-1.72, 6.96, 30.9], [-1.68, 0.37, 29.1], [-1.71, 6.72, 27.27], [-2.85, 2.38, 36.32], [-2.85, 1.07, 34.49], [-2.85, 2.38, 32.7], [-2.85, 1.05, 30.88], [-2.88, 2.37, 29.07], [-2.85, 0.74, 26.94], [-1.71, 4.35, 36.32], [-1.72, 3.04, 34.49], [-1.71, 4.35, 32.7], [-1.72, 3.01, 30.89], [-1.7, 4.3, 29.07], [-1.67, 3.1, 26.8], [-2.85, 6.32, 36.32], [-2.85, 5.01, 34.49], [-2.85, 6.33, 32.7], [-2.85, 4.98, 30.89], [-2.87, 6.28, 29.13], [-2.91, 4.81, 27.34], [-3.99, 0.41, 36.32], [-3.99, 6.98, 34.49], [-3.99, 0.41, 32.7], [-4.0, 6.97, 30.9], [-3.94, 0.37, 29.06], [-4.02, 6.86, 27.24], [-5.12, 2.38, 36.32], [-5.12, 1.07, 34.49], [-5.12, 2.38, 32.7], [-5.13, 1.06, 30.9], [-5.15, 2.37, 29.11], [-5.01, 1.09, 27.34], [-3.99, 4.35, 36.32], [-3.99, 3.04, 34.49], [-3.99, 4.35, 32.7], [-3.99, 3.01, 30.9], [-4.03, 4.29, 29.09], [-4.08, 3.1, 27.02], [-5.12, 6.32, 36.32], [-5.12, 5.01, 34.49], [-5.12, 6.33, 32.7], [-5.13, 5.01, 30.9], [-5.14, 6.33, 29.14], [-5.2, 5.06, 27.36], [-6.26, 0.41, 36.32], [-6.26, 6.98, 34.49], [-6.26, 0.41, 32.7], [-6.26, 7.0, 30.9], [-6.29, 0.46, 28.99], [-6.16, 6.95, 27.3], [-7.4, 2.38, 36.32], [-7.4, 1.07, 34.49], [-7.4, 2.38, 32.7], [-7.38, 1.09, 30.91], [-7.38, 2.41, 29.18], [-7.38, 0.97, 26.99], [-6.26, 4.35, 36.32], [-6.26, 3.04, 34.49], [-6.26, 4.35, 32.7], [-6.25, 3.05, 30.92], [-6.34, 4.35, 29.05], [-6.19, 3.06, 27.24], [-7.4, 6.32, 36.32], [-7.4, 5.01, 34.49], [-7.4, 6.33, 32.7], [-7.39, 5.04, 30.9], [-7.42, 6.38, 29.05], [-7.37, 5.18, 27.2], [-8.53, 0.41, 36.32], [-8.53, 6.98, 34.49], [-8.53, 0.41, 32.7], [-8.54, 7.0, 30.9], [-8.54, 0.49, 29.18], [-8.62, 7.08, 27.35], [-9.67, 2.38, 36.32], [-9.67, 1.07, 34.49], [-9.67, 2.38, 32.7], [-9.68, 1.09, 30.91], [-9.61, 2.39, 29.06], [-9.78, 1.08, 27.1], [-8.53, 4.35, 36.32], [-8.53, 3.04, 34.49], [-8.53, 4.35, 32.7], [-8.53, 3.05, 30.91], [-8.53, 4.38, 29.16], [-8.59, 3.22, 26.98], [-9.67, 6.32, 36.32], [-9.67, 5.01, 34.49], [-9.67, 6.33, 32.7], [-9.69, 5.03, 30.91], [-9.67, 6.35, 29.08], [-9.74, 5.12, 27.23]], "largest_force_eV_per_A": 0.03}, "notes_on_the_results": {"warnings": ["The Fermi level has reached r²SCAN's own conduction band, whose carriers hold it back, so the barriers are less sure. The edges are read just behind the relaxed atoms.", "The joined cell has rearranged, moving an atom of O in CaSnO₃ by 2.1 Å, and another search could end elsewhere.", "The crystals have begun to react or mix, and the values include that. These atoms have lost at least half of their shortest bonds to their own crystal, and are bonded to the other: 5 O of CaSnO₃ (from Sn to Be)."]}, "run_times": ["structure search with the learned potential PET-MAD and D3 (260 atoms): 1,070 s on 16 vCPUs (AMD EPYC).", "r²SCAN+rVV10 potentials and edges of a bulk crystal in our DFT code (20 atoms): 6 s on 16 vCPUs (AMD EPYC).", "HSE06 band edges of a bulk crystal in our DFT code (20 atoms): 8 s on 60 vCPUs (AMD EPYC).", "r²SCAN+rVV10 relaxation of a slab in our DFT code, 3 runs (120 to 260 atoms): 55 to 508 s each on 16 vCPUs (Intel Xeon).", "r²SCAN+rVV10 single point of a slab in our DFT code (260 atoms): 386 s on 60 vCPUs (Intel Xeon).", "r²SCAN+rVV10 single point of a slab in our DFT code, 2 runs (120 to 140 atoms): 87 to 246 s each on 16 vCPUs (Intel Xeon)."]}